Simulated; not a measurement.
{"property": "nucleation of a metal on a surface: a small cluster, flat against heaped", "metal": "Mn", "atoms": 2, "substrate": "Cu(100)", "series": ["Mn clusters on Cu(100), by the number of atoms", "Clusters of 2 atoms on Cu(100), by the metal", "Clusters of 2 Mn atoms, by the substrate"], "slab": "The slab was cut from the bulk crystal, and its lowest 32 atoms are held. Its cell has 80 atoms.", "method": "Plane-wave PAW DFT, with a dipole correction, a 3×3 k-mesh and 0.15 eV of Gaussian smearing, from which the energies are extrapolated to none. r²SCAN+rVV10 (cutoff 510 eV) chose the structures. RPBE (420 eV) and PBEsol (420 eV) relaxed those again wherever they give a value, with no wider search. Each of these has its own lattice constant. In the DFT code each final energy had a search for lower electronic states with collinear spins, which doesn't try every magnetic order. There is no spin–orbit, zero-point or thermal term, and no vibrations were calculated. The free atom is in each method's lowest state, which needn't be the real atom's.", "search": "The learned potentials PET-MAD-S v1.6.0 and PET-OMat-S v1.0.0 (with D3) relaxed 200 random, grown and altered starts, and any that split or came within 4.3 Å of its periodic image was dropped. r²SCAN+rVV10 at 450 eV on a 2×2 k-mesh shifted off Γ began to relax 4 of their low structures, and went on with 3, of which 1 had the full settings. A potential also chose some of the relaxations' steps, but every structure here ends on DFT's own forces (at most 0.06 eV/Å, or 0.08 in the other relaxed methods).", "definitions": "A cluster is heaped if an atom sits on top of others, or stands over 1.2 Å above one and clearly further from the slab, so an upright one counts. Any other is called flat, and can be tilted, puckered or even three-dimensional. Either may be a saddle. One under which a bond of the slab has parted counts apart, as reacted. Reactions, alloying and defects weren't searched for. But for their difference, the energies are of the lower of flat and heaped, and a positive binding is a gain.", "known_errors": "This method missed our own marks against measurements. In r²SCAN+rVV10, dimers' binding on metals had a median error of 47% (0.09 eV; always guessing the measured median gives 34%), too strong in 6 of 14, with the right sign in 10 of 11 changes over 0.1 eV. Lone atoms' binding, nearly all on metals, had a median error of 26% (0.53 eV; always guessing the measured median gives 15%), too strong in 21 of 26, with the right sign in 48 of 62 changes over 0.1 eV. Whether the flat cluster of six is the lower gave the observed wetting in 50 of 59 pairs, and wrongly said 'wets' in 9 and 'does not wet' in 0, while guessing that metals alone are wetted gets 50. No nitride, silica or passivated face was among these. A search of twice the effort from another seed, on 25 random pairs of this sort, ended over 0.1 eV lower for 8 of 129 structures and as much higher for 1 (by at most 1.2 eV, or 11% of that one's binding against free atoms). It found 6 forms that the first hadn't, and missed 3. With a denser mesh (and a metal one layer thicker) or a wider sheet, the binding per atom of 12 clusters of four against free atoms moved by at most 0.09 eV (2%). Heaped less flat moved by at most 0.11 eV (10% of its mean size), but for one case whose new search missed the lowest heap, by 2.0 eV.", "energies_eV": {"binding per atom, against lone adatoms": {"r²SCAN+rVV10": 0.15, "RPBE": 0.19, "PBEsol": 0.21}, "binding of the last atom, against a lone adatom": {"r²SCAN+rVV10": 0.29, "RPBE": 0.37, "PBEsol": 0.43}, "binding per atom, against free atoms": {"r²SCAN+rVV10": 2.97, "RPBE": 2.34, "PBEsol": 3.26}}, "agreement_on_the_sign": {"binding per atom, against lone adatoms": "all 3 methods agree"}, "forms_not_found": {"heaped": "Of the heaped structures that r²SCAN+rVV10 followed, 1 fell apart."}, "structures_in_r²SCAN+rVV10": {"surface_cell_ang": [[10.07, 0.0], [0.0, 10.07]], "flat": {"shape": "a line", "raised_atoms": 0, "distances_between_neighbours_ang": [2.73], "each_atom's_nearest_in_the_slab_ang": ["Cu 2.50, Cu 2.50, Cu 2.56, Cu 2.56", "Cu 2.50, Cu 2.50, Cu 2.56, Cu 2.56"], "heights_over_the_clean_slab's_highest_atom_but_H_ang": [1.8, 1.8], "largest_move_of_a_slab_atom_but_H_ang": 0.09, "bader_charge_e": 0.92, "atoms'_Hirshfeld_moments_muB": [4.6, -4.6], "moment_of_the_cell_muB": 0.0, "work_function_eV": 4.07, "binding_within_the_cluster_lifted_off_and_frozen_eV": 0.56, "binding_of_that_frozen_cluster_to_the_slab_eV": 5.37, "distance_to_its_periodic_image_ang": 7.3, "atoms_from_its_middle_ang": ["Mn 0.00 1.36 0.00", "Mn 0.00 -1.36 0.00"], "nearest_slab_atoms_ang": ["Cu 1.28 2.55 -1.80", "Cu -1.28 2.55 -1.80", "Cu -1.28 -2.55 -1.80", "Cu 1.28 -2.55 -1.80", "Cu -1.31 0.00 -1.73", "Cu 1.31 0.00 -1.73"]}}, "lone_adatom": {"binding_against_the_free_atom_eV": {"r²SCAN+rVV10": 2.82, "RPBE": 2.15, "PBEsol": 3.04}, "in_r²SCAN+rVV10": {"each_atom's_nearest_in_the_slab_ang": ["Cu 2.52, Cu 2.52, Cu 2.52, Cu 2.52"], "heights_over_the_clean_slab's_highest_atom_but_H_ang": [1.79], "largest_move_of_a_slab_atom_but_H_ang": 0.03, "bader_charge_e": 0.53, "atoms'_Hirshfeld_moments_muB": [4.8], "moment_of_the_cell_muB": 5.1, "work_function_eV": 4.2}}, "free_atom's_unpaired_electrons": {"r²SCAN+rVV10": 5.0, "RPBE": 5.0, "PBEsol": 5.0}, "clean_slab_in_r²SCAN+rVV10": {"work_function_eV": 4.6}, "run_times": ["search for a cluster's structures on the learned potential PET-MAD-S v1.6.0, 2 runs (81 to 82 atoms): 129 to 605 s each on 8 vCPUs (AMD EPYC).", "search for a cluster's structures on the learned potential PET-OMat-S v1.0.0, 2 runs (81 to 82 atoms): 84 to 331 s each on 8 vCPUs (AMD EPYC).", "r²SCAN+rVV10 points of a first look at a cluster (first steps chosen on PET-MAD-S v1.6.0, corrected to them), in the DFT code, 2 runs (81 to 82 atoms): 351 to 360 s each on 8 vCPUs (AMD EPYC, AMD EPYC 9755).", "r²SCAN+rVV10 points of a first look at a cluster (first steps chosen on PET-OMat-S v1.0.0, corrected to them), in the DFT code, 4 runs (81 to 82 atoms): 302 to 833 s each on 8 vCPUs (AMD EPYC, AMD EPYC 9755, Intel Xeon).", "r²SCAN+rVV10 points that relax a cluster (first steps chosen on PET-MAD-S v1.6.0, corrected to them), in the DFT code (82 atoms): 923 s on 8 vCPUs (AMD EPYC 9755).", "r²SCAN+rVV10 points that relax a cluster (first steps chosen on PET-OMat-S v1.0.0, corrected to them), in the DFT code (82 atoms): 1,708 s on 8 vCPUs (AMD EPYC 9755).", "r²SCAN+rVV10 points that relax a cluster, with the search for lower states (first steps chosen on PET-MAD-S v1.6.0, corrected to them), in the DFT code, 2 runs (81 to 82 atoms): 573 to 816 s each on 16 vCPUs (AMD EPYC).", "RPBE points that relax a cluster, with the search for lower states (first steps chosen on PET-MAD-S v1.6.0, corrected to them), in the DFT code, 2 runs (81 to 82 atoms): 602 to 677 s each on 16 vCPUs (AMD EPYC, Intel Xeon).", "PBEsol points that relax a cluster, with the search for lower states (first steps chosen on PET-MAD-S v1.6.0, corrected to them), in the DFT code, 2 runs (81 to 82 atoms): 559 to 1,562 s each on 16 vCPUs (AMD EPYC 9755, Intel Xeon Platinum 8488C).", "r²SCAN+rVV10 single points of a cluster lifted off its slab, with the search for lower states, in the DFT code (2 atoms): 134 s on 8 vCPUs (AMD EPYC 9755).", "r²SCAN+rVV10 relaxation of a bulk metal in the DFT code (1 atoms): 8 s on 8 vCPUs (AMD EPYC).", "r²SCAN+rVV10 relaxation of a clean slab (80 atoms): 418 s on 16 vCPUs (AMD EPYC).", "test of whether clusters break a slab's bonds, on the learned potential PET-MAD-S v1.6.0 (84 atoms): 180 s on 4 vCPUs (Intel Xeon).", "test of whether clusters break a slab's bonds, on the learned potential PET-OMat-S v1.0.0 (84 atoms): 69 s on 4 vCPUs (Intel Xeon).", "RPBE relaxation of a bulk metal in the DFT code (1 atoms): 6 s on 8 vCPUs (AMD EPYC).", "RPBE relaxation of a clean slab, 2 runs (80 atoms): 22 to 231 s each on 16 vCPUs (AMD EPYC).", "PBEsol relaxation of a bulk metal in the DFT code (1 atoms): 7 s on 8 vCPUs (AMD EPYC).", "PBEsol relaxation of a clean slab, 2 runs (80 atoms): 21 to 212 s each on 16 vCPUs (AMD EPYC).", "r²SCAN+rVV10 single point of a clean slab, with the search for lower states, in the DFT code (80 atoms): 470 s on 16 vCPUs (AMD EPYC).", "r²SCAN+rVV10 states of a free atom in the DFT code (1 atoms): 39 s on 8 vCPUs (AMD EPYC).", "RPBE single point of a clean slab, with the search for lower states, in the DFT code (80 atoms): 235 s on 16 vCPUs (AMD EPYC).", "RPBE states of a free atom in the DFT code (1 atoms): 13 s on 8 vCPUs (AMD EPYC).", "PBEsol single point of a clean slab, with the search for lower states, in the DFT code (80 atoms): 212 s on 16 vCPUs (AMD EPYC).", "PBEsol states of a free atom in the DFT code (1 atoms): 10 s on 8 vCPUs (AMD EPYC)."]}